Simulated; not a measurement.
{"reaction": "Ru(dmpd)2 + Si(NH2)4 → Ru(NHSi(NH2)3)(dmpd) + Hdmpd", "site": "Si(NH2)4 stands for an amino group. The surface is silicon nitride.", "what": "Exchange. It breaks Ru–C and H–N, and makes Ru–N and H–C.", "abbreviations": {"dmpd": "2,4-dimethylpentadienyl, C7H11", "Hdmpd": "2,4-dimethyl-1,3-pentadiene, C7H12"}, "about": "In area-selective deposition, unwanted growth often starts at a few sites or flaws of the surface that should stay bare. This is one first reaction at such a site, of a precursor, a fragment of one, an inhibitor, a co-reactant or a by-product. The second reactant is a small molecule that stands for one site of a surface, and its other groups only cap the bonds that would go on into the solid. It's free in the gas, so it lacks the solid's stiffness, crowding and neighbouring sites, and a cap that bends round and binds can set a value or a trend. Each molecule is taken as a monomer, though some dimerise, as many of Al's do. The entropies and rates are those of two free molecules, so they don't give a chance of sticking to a surface. The reaction was listed by rule, so the same pair may react faster in another way, and its molecules may never have been made. A complex may be held by a cap, and needn't be the lowest. Formulas show which atoms were joined at the start, and no multiple bonds.", "method": {"program": "PySCF 2.15.1, in Gaussian basis sets with density fitting. Elements beyond Kr have scalar-relativistic core potentials, and lighter ones no relativity.", "search": "The learned potential OrbMol-v2 searched each molecule's shapes, conformers and spins. It sought the path from random guesses with the bonds half made, and by drawing the free molecules together, and followed each saddle down on both sides. Isomers of one complex are taken to interconvert freely.", "structures": "The lowest few forms of each molecule and the lowest path's saddles were relaxed in ωB97X-D3(BJ), in def2-TZVP with def2-SVP on C and H. So were that path's intermediates, and the reactants' complex and the deepest one where the potential binds them by over 34 kJ/mol, in one whole spin. That functional also gave the harmonic vibrations (by finite differences), the dipoles, the Mayer bond orders and the Hirshfeld charges, whose free atoms are spherical, spin-restricted Hartree–Fock ones.", "energies": "Single points on those structures in def2-TZVPD, with no counterpoise correction. ωB97M-V is the main method, and each molecule has the spin that is lowest in it. Open shells are unrestricted, and so is a singlet saddle, pair's complex or molecule with a partly filled d shell, where ωB97X-D3(BJ) finds that lower. Those states were tested for stability only in that functional, from which the others start. The d⁰ molecules of Cr, Ru and Os were tested too, unless a doubt says otherwise, but are taken as open shells only where all four functionals prefer that by 8 kJ/mol or more, since exact exchange favours it. Other singlet molecules are restricted and untested. r²SCAN has no exact exchange, and usually puts barriers too low. Spin–orbit coupling is left out, but for the levels of free O, OH and halogen atoms, which are from separate first-order PBE0 runs in our DFT code.", "thermal_terms": "Ideal gases at 1 bar, of rigid rotors with unscaled harmonic vibrations, each in one conformer. The entropy of modes under about 100 cm⁻¹ is damped by Grimme's formula. All the methods share these terms.", "rates": "Transition-state theory from the free reactants over each saddle, with Eckart's tunnelling. That is in series with their meeting, as hard spheres 5 Å across, and with the products' parting, by detailed balance with such a meeting (or for a single product, with its falling apart at kT/h). They're forward rates, in the limit of high pressure, with any complex in a steady state. An error of 10 kJ/mol changes one eightfold at 300 °C. The shared entropies' error can be tenfold too, and isn't in the spread."}, "known_errors": ["Against measurements on small molecules, ωB97M-V missed three of our five marks. Its reaction enthalpies are off by 7 kJ/mol on average (8%) in 27 cases with no transition metal, which passed, and by 20 (24%) in 14 with one, which missed. Its 16 rates of abstraction are off threefold on average, which passed. Its 12 other rates are off twentyfold, and their changes between like cases by 106%, which missed. The worst are its only two of transition metals: Ti(NMe2)4 with NH3 is ten million times too slow, for no known reason, and Fe(CO)4 with H2, which changes spin, 20,000 times too fast. Its 20 activation energies are off by 7 kJ/mol (42%), which missed. In that order CCSD(T), which lacks that Ti case, is off by 6%, 16%, elevenfold, eightfold and 21%. Four more cases have no calculated rate. Nearly all the rates are of silanes and germanes, and none is of Mo, W, Ru, Rh or Ir, nor of an exchange between centres, a silylation, an addition to an oxo or a transfer of O.", "In 47 random cases with a rate, most of them small, a separate search from other random starts gave one over ten times higher in 1 (2%), by 300,000 times, and over ten times lower in 2.", "DFT refines only the potential's lowest saddle for a stage, unless that fails. ", "No site's model was checked against a measurement on a surface. So a small difference between two sites may be chance."], "molecules": {"Ru(dmpd)2": {"spin": "singlet", "reacting_bonds": ["Ru–C 2.15 Å, order 0.51; summed over that group's 5 donor atoms, 2.79"], "charges_e": ["Ru +0.38"], "dipole_D": 2.13, "symmetry_number": 2}, "Si(NH2)4": {"spin": "singlet", "reacting_bonds": ["H–N 1.01 Å, order 0.95"], "dipole_D": 0.01, "symmetry_number": 4}, "Ru(NHSi(NH2)3)(dmpd)": {"spin": "singlet", "reacting_bonds": ["Ru–N 1.96 Å, order 0.68"], "charges_e": ["Ru +0.36"], "dipole_D": 2.82, "symmetry_number": 1}, "Hdmpd": {"spin": "singlet", "reacting_bonds": ["H–C 1.10 Å, order 0.96"], "dipole_D": 0.53, "symmetry_number": 1}}, "reaction_enthalpy_at_298_K_kJ_mol": {"ωB97M-V": 90.3, "PW6B95-D3(BJ)": 87.5, "PBE0-D3(BJ)": 90.2, "r²SCAN-D4": 87.5, "range": "2.8 kJ/mol, 3% of their mean size", "signs": "agree"}, "of_which_zero_point_kJ_mol": -4.5, "reaction_entropy_at_298_K_J_mol_K": 66.5, "ωB97M-V_reaction_free_energy_at_1_bar_kJ_mol": {"100 °C": 66.4, "200 °C": 61.5, "300 °C": 56.8, "400 °C": 52.5}, "paths": [{"whole_spin": "singlet", "tries": 200, "path": "The lowest found. A lower one may exist.", "stages": [{"saddle_between": "the reactants' complex and the products' complex, by descents on the potential, whose saddle is like this one", "imaginary_mode_cm-1": "1125i", "enthalpy_over_the_free_reactants_at_298_K_kJ_mol": {"ωB97M-V": 89.1, "PW6B95-D3(BJ)": 81.9, "PBE0-D3(BJ)": 66.6, "r²SCAN-D4": 51.1, "range": "38.0 kJ/mol, 53% of their mean size", "signs": "agree"}, "of_which_zero_point_kJ_mol": -7.1, "entropy_at_298_K_J_mol_K": -181.9, "parting": ["Ru–C 2.13 Å, order 0.55; summed over that group's 5 donor atoms, 1.84", "H–N 1.43 Å, order 0.29"], "forming": ["Ru–N 2.08 Å, order 0.58", "H–C 1.28 Å, order 0.67"], "charge_on_the_first_reactants_atoms_e": 0.1, "structure_Å": "Ru 0.00 0.00 0.00; C 1.75 -0.75 1.06; H 2.62 -1.10 0.50; H 1.42 -1.44 1.84; C 1.67 0.66 1.23; C 2.82 1.54 0.80; H 3.53 1.66 1.63; H 2.49 2.55 0.48; H 3.37 1.08 -0.04; C 0.48 1.32 1.70; H 0.51 2.41 1.71; C -0.80 0.71 1.87; C -0.97 -0.70 1.74; H -2.02 -1.04 1.70; H -0.34 -1.38 2.32; C -2.00 1.60 2.09; H -2.28 1.55 3.16; H -1.80 2.65 1.85; H -2.86 1.26 1.50; C 0.21 -0.75 -3.41; H -0.78 -0.37 -3.69; H 0.68 -1.36 -4.19; C 1.09 0.16 -2.76; C 2.57 -0.12 -2.91; H 3.19 0.62 -2.37; H 2.80 -1.12 -2.50; H 2.86 -0.13 -3.97; C 0.73 1.18 -1.87; H 1.54 1.86 -1.59; C -0.56 1.57 -1.33; C -1.66 0.66 -1.24; H -2.57 1.05 -0.79; H -1.83 -0.12 -1.98; C -0.72 3.01 -0.91; H -0.97 3.61 -1.80; H -1.54 3.14 -0.19; H 0.21 3.42 -0.48; N -1.63 -4.22 -1.92; H -0.94 -4.96 -1.98; H -2.00 -3.98 -2.83; Si -1.44 -2.98 -0.73; N -0.98 -3.90 0.66; H -0.65 -3.41 1.48; H -1.54 -4.70 0.92; N -0.18 -1.82 -0.99; H 0.69 -2.32 -0.81; H -0.03 -1.47 -2.37; N -2.95 -2.16 -0.80; H -3.05 -1.26 -0.37; H -3.80 -2.70 -0.75"}], "lowest_complexes_found": [{"what": "the products' complex", "enthalpy_over_the_free_reactants_at_298_K_kJ_mol": {"ωB97M-V": 65.3, "PW6B95-D3(BJ)": 65.0, "PBE0-D3(BJ)": 64.9, "r²SCAN-D4": 54.1, "range": "11.2 kJ/mol, 18% of their mean size", "signs": "agree"}, "entropy_at_298_K_J_mol_K": -171.8, "parting": ["Ru–C 2.15 Å, order 0.76; summed over that group's 5 donor atoms, 2.32", "H–N 2.23 Å, order 0.03"], "forming": ["Ru–N 2.09 Å, order 0.63", "H–C 1.10 Å, order 0.94"], "charge_on_the_first_reactants_atoms_e": 0.29}]}], "rates": {"°C": [100, 200, 300, 400], "log10_rate_constant_cm3_per_molecule_and_s": {"ωB97M-V": [-28.4, -25.8, -24.0, -22.8], "PW6B95-D3(BJ)": [-27.5, -25.0, -23.4, -22.2], "PBE0-D3(BJ)": [-25.4, -23.3, -22.0, -21.1], "r²SCAN-D4": [-23.2, -21.6, -20.6, -19.9], "range": [5.2, 4.2, 3.4, 2.9]}, "ωB97M-V_log10_chance_per_collision": [-18.8, -16.2, -14.5, -13.3], "ωB97M-V_limited_at_300_°C_by": "a saddle", "ωB97M-V_tunnelling_factor_at_the_highest_saddle": [1.3, 1.2, 1.1, 1.1]}, "doubts": ["Some of these results are doubtful; see the notes after them."], "notes_on_the_results": {"doubts": ["In the product the new group has bent back and binds the metal again (Ru–N 2.21 Å, order 0.36), which lowers its enthalpy and entropy. A surface may not allow that, unless it's by a neighbouring group of the site itself."]}, "run_times": ["search over shapes, conformers and spins, with the learned potential OrbMol-v2, 2 runs (31 to 37 atoms): 268 to 333 s each on 16 vCPUs (AMD EPYC).", "ωB97X-D3(BJ) relaxations and vibrations, and single points in four functionals, in PySCF, 2 runs (31 to 37 atoms): 5,352 to 6,676 s each on 16 vCPUs (AMD EPYC).", "search over shapes, conformers and spins, with the learned potential OrbMol-v2, 2 runs (13 to 19 atoms): 44 to 59 s each on 4 vCPUs (AMD EPYC).", "ωB97X-D3(BJ) relaxations and vibrations, and single points in four functionals, in PySCF, 2 runs (13 to 19 atoms): 249 to 554 s each on 8 vCPUs (AMD EPYC).", "search for a reaction's path, with the learned potential OrbMol-v2 (50 atoms): 4,154 s on 16 vCPUs (AMD EPYC).", "ωB97X-D3(BJ) saddle search and vibrations, and single points in four functionals, in PySCF (50 atoms): 15,872 s on 32 vCPUs (AMD EPYC).", "ωB97X-D3(BJ) relaxation of a complex, its vibrations, and single points in four functionals, in PySCF (50 atoms): 16,142 s on 32 vCPUs (AMD EPYC).", "search for a reaction's path, with the learned potential OrbMol-v2 (50 atoms): 4,052 s on 32 vCPUs (AMD EPYC)."]}